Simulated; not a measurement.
{"series": "The 180° wall on (010), with the tetragonal pattern kept and the polar layers in register, moving so that each oxygen stays within its own tetrahedron of cations, in ZrO₂, on its own relaxed lattice, with a defect at (0.25, 0.25, 0.25) of the non-polar parent's cell, in a supercell of 264 sites", "what_changes": "the defect", "about": "These values are gathered from the members' own records, and the series may have further members that aren't given here. A pair of members is compared in the methods that have both. The methods disagree on it if two put it in opposite orders, each by more than any stated margin, and it's otherwise too close to tell if one is within that margin. Signs are counted likewise. A percentage is null where the mean size is within the margin. Agreement between methods doesn't show that they're right.", "quantities": [{"quantity": "the defect's binding energy to the wall, in eV", "methods_and_checks": ["Plane-wave PAW DFT at 0 K in the DFT code. The structures are r²SCAN+rVV10's, and the other methods are single points on those, scaled to their own lattices. No measured binding energy was found. In cells of 1.5 to 2.25 times the area, those of 54 cases in wurtzites changed on average by 7% of their mean size (one more took another form), three in PbTiO₃ by 27% and nine in HfO₂ by 23%."], "members": [{"member": "N in place of O, with a charge of −1", "r²SCAN+rVV10": -0.002, "r²SCAN": -0.002, "PBEsol": -0.002, "LDA": -0.001, "HSE06": 0.0}, {"member": "a vacancy of O, neutral", "r²SCAN+rVV10": -0.017, "r²SCAN": -0.015, "PBEsol": -0.019, "LDA": -0.02, "HSE06": -0.014}], "agreement": {"margin": 0.02, "all methods": {"on_each_member's_sign": {"agree": 0, "disagree": 0, "too_close_to_tell": 2}, "on_each_pair's_order": {"agree": 0, "disagree": 0, "too_close_to_tell": 1}}, "r²SCAN against r²SCAN+rVV10": {"on_each_member's_sign": {"agree": 0, "disagree": 0, "too_close_to_tell": 2}, "on_each_pair's_order": {"agree": 0, "disagree": 0, "too_close_to_tell": 1}, "mean_difference": 0.001, "mean_absolute_difference_as_percent_of_the_mean_size": null, "mean_absolute_difference_in_changes_between_members_as_percent_of_their_mean_size": null}, "PBEsol against r²SCAN+rVV10": {"on_each_member's_sign": {"agree": 0, "disagree": 0, "too_close_to_tell": 2}, "on_each_pair's_order": {"agree": 0, "disagree": 0, "too_close_to_tell": 1}, "mean_difference": -0.001, "mean_absolute_difference_as_percent_of_the_mean_size": null, "mean_absolute_difference_in_changes_between_members_as_percent_of_their_mean_size": null}, "LDA against r²SCAN+rVV10": {"on_each_member's_sign": {"agree": 0, "disagree": 0, "too_close_to_tell": 2}, "on_each_pair's_order": {"agree": 0, "disagree": 0, "too_close_to_tell": 1}, "mean_difference": -0.001, "mean_absolute_difference_as_percent_of_the_mean_size": null, "mean_absolute_difference_in_changes_between_members_as_percent_of_their_mean_size": null}, "HSE06 against r²SCAN+rVV10": {"on_each_member's_sign": {"agree": 0, "disagree": 0, "too_close_to_tell": 2}, "on_each_pair's_order": {"agree": 0, "disagree": 0, "too_close_to_tell": 1}, "mean_difference": 0.0025, "mean_absolute_difference_as_percent_of_the_mean_size": null, "mean_absolute_difference_in_changes_between_members_as_percent_of_their_mean_size": null}}}, {"quantity": "the barrier of the step through the defect, as the mean of its two directions, less the clean wall's, in eV", "methods_and_checks": ["Plane-wave PAW DFT at 0 K in the DFT code. The structures are r²SCAN+rVV10's, and the other methods are single points on those, scaled to their own lattices. These barriers are for a periodic cell, and none has been checked against a measurement. In AlN eight defects' effects on one changed by 100% of their mean size, on average, in a cell of twice the area."], "members": [{"member": "N in place of O, with a charge of −1", "note": "The LDA's value may leave out a well halfway through the step.", "r²SCAN+rVV10": 0.18, "r²SCAN": 0.19, "PBEsol": 0.186, "LDA": 0.17, "HSE06": 0.212}, {"member": "a vacancy of O, neutral", "note": "The LDA's value may leave out a well halfway through the step.", "r²SCAN+rVV10": 0.032, "r²SCAN": 0.081, "PBEsol": 0.044, "LDA": -0.07, "HSE06": 0.106}], "agreement": {"margin": 0.02, "all methods": {"on_each_member's_sign": {"agree": 1, "disagree": 1}, "on_each_pair's_order": {"agree": 1, "disagree": 0}}, "r²SCAN against r²SCAN+rVV10": {"on_each_member's_sign": {"agree": 2, "disagree": 0}, "on_each_pair's_order": {"agree": 1, "disagree": 0}, "mean_difference": 0.0295, "mean_absolute_difference_as_percent_of_the_mean_size": 27.8, "mean_absolute_difference_in_changes_between_members_as_percent_of_their_mean_size": 26.4}, "PBEsol against r²SCAN+rVV10": {"on_each_member's_sign": {"agree": 2, "disagree": 0}, "on_each_pair's_order": {"agree": 1, "disagree": 0}, "mean_difference": 0.009, "mean_absolute_difference_as_percent_of_the_mean_size": 8.5, "mean_absolute_difference_in_changes_between_members_as_percent_of_their_mean_size": 4.1}, "LDA against r²SCAN+rVV10": {"on_each_member's_sign": {"agree": 1, "disagree": 1}, "on_each_pair's_order": {"agree": 1, "disagree": 0}, "mean_difference": -0.056, "mean_absolute_difference_as_percent_of_the_mean_size": 52.8, "mean_absolute_difference_in_changes_between_members_as_percent_of_their_mean_size": 62.2}, "HSE06 against r²SCAN+rVV10": {"on_each_member's_sign": {"agree": 2, "disagree": 0}, "on_each_pair's_order": {"agree": 1, "disagree": 0}, "mean_difference": 0.053, "mean_absolute_difference_as_percent_of_the_mean_size": 50.0, "mean_absolute_difference_in_changes_between_members_as_percent_of_their_mean_size": 28.4}}}, {"quantity": "the highest climb to pass the defect, in the harder direction, less the clean wall's barrier, in eV", "methods_and_checks": ["Plane-wave PAW DFT at 0 K in the DFT code. The structures are r²SCAN+rVV10's, and the other methods are single points on those, scaled to their own lattices. These barriers are for a periodic cell, and none has been checked against a measurement. In AlN eight defects' effects on one changed by 100% of their mean size, on average, in a cell of twice the area."], "members": [{"member": "N in place of O, with a charge of −1", "note": "The LDA's value may leave out a well halfway through the step.", "r²SCAN+rVV10": 0.224, "r²SCAN": 0.224, "PBEsol": 0.227, "LDA": 0.23, "HSE06": 0.234}, {"member": "a vacancy of O, neutral", "note": "The LDA's value may leave out a well halfway through the step.", "r²SCAN+rVV10": 0.071, "r²SCAN": 0.114, "PBEsol": 0.103, "LDA": 0.049, "HSE06": 0.142}], "agreement": {"margin": 0.02, "all methods": {"on_each_member's_sign": {"agree": 2, "disagree": 0}, "on_each_pair's_order": {"agree": 1, "disagree": 0}}, "r²SCAN against r²SCAN+rVV10": {"on_each_member's_sign": {"agree": 2, "disagree": 0}, "on_each_pair's_order": {"agree": 1, "disagree": 0}, "mean_difference": 0.0215, "mean_absolute_difference_as_percent_of_the_mean_size": 14.6, "mean_absolute_difference_in_changes_between_members_as_percent_of_their_mean_size": 28.1}, "PBEsol against r²SCAN+rVV10": {"on_each_member's_sign": {"agree": 2, "disagree": 0}, "on_each_pair's_order": {"agree": 1, "disagree": 0}, "mean_difference": 0.0175, "mean_absolute_difference_as_percent_of_the_mean_size": 11.9, "mean_absolute_difference_in_changes_between_members_as_percent_of_their_mean_size": 19.0}, "LDA against r²SCAN+rVV10": {"on_each_member's_sign": {"agree": 2, "disagree": 0}, "on_each_pair's_order": {"agree": 1, "disagree": 0}, "mean_difference": -0.008, "mean_absolute_difference_as_percent_of_the_mean_size": 9.5, "mean_absolute_difference_in_changes_between_members_as_percent_of_their_mean_size": 18.3}, "HSE06 against r²SCAN+rVV10": {"on_each_member's_sign": {"agree": 2, "disagree": 0}, "on_each_pair's_order": {"agree": 1, "disagree": 0}, "mean_difference": 0.0405, "mean_absolute_difference_as_percent_of_the_mean_size": 27.5, "mean_absolute_difference_in_changes_between_members_as_percent_of_their_mean_size": 39.9}}}]}